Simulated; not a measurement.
{"material": "I4/mcm SrS₂(100) on P6₃mc AlN(10-10)", "family": "junctions of semiconductors and insulators", "design": {"substrate": "AlN", "film": "SrS2", "fit": 1}, "method": "One abrupt interface between two stoichiometric slabs in vacuum, at 0 K, with the film strained to the substrate. Indices are on the axes of each space group's standard setting. Each crystal was relaxed beforehand in r²SCAN+rVV10 in VASP. The learned potential PET-MAD ranked its faces and endings, and with D3 chose the arrangement, and but for magnetic metals and some other magnets set the film's thinning and inner displacements and each slab's far face, which DFT holds as they are. r²SCAN+rVV10 in our DFT code (PAW, 480 eV, dipole correction) relaxed up to 6 Å on each side of the interface, and the same atoms of each slab alone, for up to three pairs of endings. The values are those of the pair with the highest work of separation less the cost of its two cuts, which is the potential's less what the bare slabs gain in DFT. Band edges are those of the unstrained bulk crystals in HSE06, plus any spin–orbit shift from r²SCAN in VASP, lined up by the atoms' potentials in each slab's middle, and followed to the interface along any field there.", "check_against_measurements": {"summary": "The valence offsets were compared with published measurements on 103 pairs, whatever face was measured, and the conduction offsets on 40, many of them derived from measured gaps. They were 0.91 and 0.93 eV off (root mean square). Half of the valence offsets were within 0.38 eV, but 19 missed by over 1 eV, and the worst by 3.9 eV. Sorted afterwards, those with a face that is said to be made neutral by a partly filled plane, or with a warning of a field, did no better than predicting no change, and those with a gap of over 6 eV were about 1.2 eV off. The work and the dipole are unchecked. About a fifth of the library was added after this comparison: most of its magnets, ordered alloys and semimetals, every crystal of over 24 atoms, and those with Pr, Nd or a noble gas.", "properties": {"valence offset": {"bar": "missed, with a mean error in a change of 0.92 eV, against a bar of 0.35 and 1.76 for predicting no change", "least_change_taken_as_resolved": "0.95 eV"}, "conduction offset": {"bar": "missed, with a mean error in a change of 0.70 eV, against a bar of 0.35 and 1.42 for predicting no change", "least_change_taken_as_resolved": "0.95 eV"}}}, "known_limit": "Our DFT code often warns that a k-mesh, which is shifted off Γ, lacks the crystal's symmetry. For 107 bulk crystals with that warning, the HSE06 gaps were within 0.1 eV of VASP's. Its effect on the slabs is untested.", "warnings": ["Nothing tests how far the two crystals would react in time, or whether this interface could be grown. Other faces, endings or oxygen contents can give very different values."], "substrate": {"formula": "AlN", "space_group": "P6_3mc", "lattice_lengths_A": [3.102, 3.102, 4.972], "face": "(10-10)", "cells_in_the_ending": 1, "outer_planes_before_relaxing": "AlN, AlN at 0.9 Å, AlN at 2.7 Å", "on_the_relaxed_bare_face": "each element's outermost atom lies at a depth of 0.0 Å for N and 0.2 Å for Al", "hse06_gap_eV": 5.64, "r2scan_rvv10_gap_without_spin_orbit_coupling_eV": 4.88, "spin_orbit_coupling_included": false, "bare_ionisation_energy_eV": 6.85, "bare_electron_affinity_eV": 1.21}, "film": {"formula": "SrS2", "space_group": "I4/mcm", "lattice_lengths_A": [6.103, 6.103, 7.635], "face": "(100)", "cells_in_the_ending": 1, "outer_planes_before_relaxing": "S₂, Sr₂ at 0.7 Å, S₂ at 1.5 Å", "on_the_relaxed_bare_face": "each element's outermost atom lies at a depth of 0.0 Å for S and 0.9 Å for Sr", "note": "The lattice lengths are the unstrained crystal's, and the bare levels the strained film's.", "hse06_gap_eV": 2.38, "r2scan_rvv10_gap_without_spin_orbit_coupling_eV": 1.68, "spin_orbit_coupling_included": true, "bare_ionisation_energy_eV": 4.86, "bare_electron_affinity_eV": 2.49}, "fit": "2 cells of SrS₂(100) on 6 of AlN(10-10), with [010] along [1-210], in 92.5 Å² and 240 atoms; the film is strained by +1.6% and −2.3% in the plane and −0.1% along its normal", "values": {"valence_offset_eV": 1.58, "conduction_offset_eV": -1.69, "work_of_separation_J_per_m2": 0.89, "shortest_distance_across_A": 2.35, "interface_dipole_eV": -0.41, "alignment": "straddling (type I), with the lower conduction edge in SrS₂ and the higher valence edge in SrS₂"}, "standard_errors": {}, "definitions": {"valence_offset_eV": "The film's valence edge less the substrate's.", "conduction_offset_eV": "The film's conduction edge less the substrate's.", "work_of_separation_J_per_m2": "The energy to part the interface into two relaxed slabs, with the film still strained.", "shortest_distance_across_A": "The shortest distance between an atom of the substrate and one of the film.", "interface_dipole_eV": "How far joining raises the film's levels against the substrate's, from where a common vacuum level puts them."}, "search": ["the learned potential PET-MAD, with D3's dispersion, relaxed 32 placings, and has a work of separation of 0.93 J/m² for this one", "AlN ends, before relaxing and in one cell of its face, in AlN, AlN at 0.9 Å, AlN at 2.7 Å", "SrS₂ ends, before relaxing and in one cell of its face, in S₂, Sr₂ at 0.7 Å, S₂ at 1.5 Å"], "other_endings": [], "bonding": "shortest distance across 2.35 Å (S–Al, the film's atom first); contacts within 1.17 times their covalent radii and 0.7 Å of both atoms' shortest: S–Al 3.2 per nm² at 2.35–2.44 Å, Sr–N 2.2 per nm² at 2.60 Å, Sr–Al 2.2 per nm² at 3.51–3.70 Å", "structure": {"cell_A": [[6.203, 0.0, 0.0], [0.0, 14.915, 0.0], [0.0, 0.0, 50.4]], "symbols": "Al N Al N Al N Al N Al N Al N Al N Al N Al N Al N Al N Al N Al N Al N Al N Al N Al N Al N Al N Al N Al N Al N Al N Al N Al N Al N Al N Al N Al N Al N Al N Al N Al N Al N Al N Al N Al N Al N Al N Al N Al N Al N Al N Al N Al N Al N Al N Al N Al N Al N Al N Al N Al N Al N Al N Al N Al N Al N Al N Al N Al N Al N Al N Al N Al N Al N Al N Al N Al N Al N Al N Al N Al N Al N Al N Al N Al N Al N Al N Al N Al N Al N Al N Al N S S Sr Sr S S S S Sr Sr S S S S Sr Sr S S S S Sr Sr S S S S Sr Sr S S S S Sr Sr S S S S Sr Sr S S S S Sr Sr S S S S Sr Sr S S S S Sr Sr S S S S Sr Sr S S S S Sr Sr S S", "substrate_atoms": 168, "positions_from_the_learned_potential_A": [[3.1, 4.84, 7.51], [3.1, 3.09, 7.31], [1.55, 2.5, 8.08], [1.55, 0.6, 8.14], [1.55, 4.95, 9.99], [1.55, 3.06, 9.95], [6.2, 2.49, 10.83], [6.2, 0.59, 10.84], [3.1, 4.96, 12.63], [3.1, 3.07, 12.63], [1.55, 2.48, 13.53], [1.55, 0.58, 13.53], [1.55, 4.96, 15.32], [1.55, 3.07, 15.32], [0.0, 2.48, 16.21], [0.0, 0.58, 16.21], [3.1, 4.96, 18.0], [3.1, 3.07, 18.0], [1.55, 2.48, 18.9], [1.55, 0.58, 18.9], [1.54, 4.99, 20.7], [1.54, 3.08, 20.68], [0.0, 2.45, 21.51], [6.18, 0.57, 21.57], [3.07, 4.96, 23.38], [3.06, 3.09, 23.37], [1.48, 2.44, 24.19], [1.54, 0.66, 24.11], [3.1, 9.81, 7.51], [3.1, 8.06, 7.31], [1.55, 7.48, 8.08], [1.55, 5.58, 8.14], [1.55, 9.92, 9.99], [1.55, 8.04, 9.95], [6.2, 7.46, 10.83], [6.2, 5.56, 10.84], [3.1, 9.94, 12.63], [3.1, 8.04, 12.63], [1.55, 7.45, 13.53], [1.55, 5.55, 13.53], [1.55, 9.94, 15.32], [1.55, 8.04, 15.32], [0.0, 7.45, 16.21], [0.0, 5.55, 16.21], [3.1, 9.94, 18.0], [3.1, 8.04, 18.0], [1.55, 7.45, 18.9], [1.55, 5.55, 18.9], [1.56, 9.96, 20.72], [1.56, 8.06, 20.69], [0.03, 7.46, 21.57], [6.18, 5.58, 21.56], [3.12, 9.95, 23.47], [3.11, 8.05, 23.39], [1.59, 7.28, 24.23], [1.53, 5.51, 24.09], [3.1, 14.78, 7.51], [3.1, 13.03, 7.31], [1.55, 12.45, 8.08], [1.55, 10.55, 8.14], [1.55, 14.89, 9.99], [1.55, 13.01, 9.95], [6.2, 12.43, 10.83], [6.2, 10.53, 10.84], [3.1, 14.91, 12.63], [3.1, 13.01, 12.63], [1.55, 12.42, 13.53], [1.55, 10.52, 13.53], [1.55, 14.91, 15.32], [1.55, 13.01, 15.32], [0.0, 12.42, 16.21], [0.0, 10.52, 16.21], [3.1, 14.91, 18.0], [3.1, 13.01, 18.0], [1.55, 12.42, 18.9], [1.55, 10.52, 18.9], [1.55, 14.91, 20.7], [1.56, 13.01, 20.69], [0.03, 12.42, 21.58], [6.2, 10.52, 21.62], [3.09, 0.04, 23.43], [3.13, 13.05, 23.36], [1.6, 12.42, 24.27], [1.58, 10.62, 24.13], [6.2, 4.84, 7.51], [6.2, 3.09, 7.31], [4.65, 2.5, 8.08], [4.65, 0.6, 8.14], [4.65, 4.95, 9.99], [4.65, 3.06, 9.95], [3.1, 2.49, 10.83], [3.1, 0.59, 10.84], [6.2, 4.96, 12.63], [6.2, 3.07, 12.63], [4.65, 2.48, 13.53], [4.65, 0.58, 13.53], [4.65, 4.96, 15.32], [4.65, 3.07, 15.32], [3.1, 2.48, 16.21], [3.1, 0.58, 16.21], [6.2, 4.96, 18.0], [6.2, 3.07, 18.0], [4.65, 2.48, 18.9], [4.65, 0.58, 18.9], [4.65, 4.97, 20.68], [4.64, 3.07, 20.69], [3.07, 2.46, 21.54], [3.12, 0.58, 21.57], [6.19, 4.96, 23.37], [6.16, 3.09, 23.29], [4.63, 2.36, 23.86], [4.65, 0.63, 24.31], [6.2, 9.81, 7.51], [6.2, 8.06, 7.31], [4.65, 7.48, 8.08], [4.65, 5.58, 8.14], [4.65, 9.92, 9.99], [4.65, 8.04, 9.95], [3.1, 7.46, 10.83], [3.1, 5.56, 10.84], [6.2, 9.94, 12.63], [6.2, 8.04, 12.63], [4.65, 7.45, 13.53], [4.65, 5.55, 13.53], [4.65, 9.94, 15.32], [4.65, 8.04, 15.32], [3.1, 7.45, 16.21], [3.1, 5.55, 16.21], [6.2, 9.94, 18.0], [6.2, 8.04, 18.0], [4.65, 7.45, 18.9], [4.65, 5.55, 18.9], [4.66, 9.95, 20.7], [4.66, 8.05, 20.71], [3.09, 7.45, 21.55], [3.12, 5.56, 21.56], [0.03, 9.96, 23.48], [0.04, 8.05, 23.45], [4.66, 7.28, 23.92], [4.64, 5.52, 24.29], [6.2, 14.78, 7.51], [6.2, 13.03, 7.31], [4.65, 12.45, 8.08], [4.65, 10.55, 8.14], [4.65, 14.89, 9.99], [4.65, 13.01, 9.95], [3.1, 12.43, 10.83], [3.1, 10.53, 10.84], [6.2, 14.91, 12.63], [6.2, 13.01, 12.63], [4.65, 12.42, 13.53], [4.65, 10.52, 13.53], [4.65, 14.91, 15.32], [4.65, 13.01, 15.32], [3.1, 12.42, 16.21], [3.1, 10.52, 16.21], [6.2, 14.91, 18.0], [6.2, 13.01, 18.0], [4.65, 12.42, 18.9], [4.65, 10.52, 18.9], [4.65, 14.9, 20.68], [4.67, 13.0, 20.7], [3.1, 12.41, 21.56], [3.13, 10.52, 21.61], [0.01, 0.03, 23.43], [0.03, 13.05, 23.43], [4.67, 12.29, 23.94], [4.67, 10.54, 24.38], [5.53, 6.67, 43.09], [3.74, 2.94, 43.09], [1.53, 1.07, 42.2], [1.53, 4.8, 42.21], [3.96, 14.12, 41.68], [5.31, 2.94, 41.67], [2.24, 2.94, 39.98], [0.82, 6.67, 39.98], [4.63, 4.8, 39.29], [4.63, 1.07, 39.3], [0.75, 2.94, 38.5], [2.31, 14.13, 38.5], [5.38, 6.66, 36.96], [3.88, 2.94, 36.96], [1.53, 1.07, 36.22], [1.53, 4.8, 36.22], [3.88, 14.12, 35.48], [5.38, 2.94, 35.48], [2.28, 2.94, 33.91], [0.78, 6.66, 33.91], [4.63, 4.8, 33.17], [4.63, 1.07, 33.17], [0.78, 2.94, 32.44], [2.28, 14.12, 32.44], [5.38, 6.62, 30.84], [3.91, 2.94, 30.78], [1.53, 1.11, 30.05], [1.53, 4.79, 30.04], [3.86, 14.17, 29.38], [5.33, 2.94, 29.22], [2.4, 2.92, 27.6], [0.73, 6.8, 27.72], [4.56, 4.97, 26.83], [4.66, 0.87, 26.89], [0.73, 3.01, 26.32], [2.31, 13.53, 26.28], [5.53, 14.12, 43.09], [3.74, 10.4, 43.09], [1.53, 8.53, 42.2], [1.53, 12.26, 42.21], [3.96, 6.67, 41.68], [5.31, 10.4, 41.67], [2.24, 10.39, 39.98], [0.82, 14.13, 39.98], [4.63, 12.26, 39.29], [4.63, 8.53, 39.3], [0.75, 10.4, 38.5], [2.31, 6.67, 38.5], [5.38, 14.12, 36.96], [3.88, 10.39, 36.96], [1.53, 8.53, 36.22], [1.53, 12.26, 36.22], [3.88, 6.67, 35.48], [5.38, 10.39, 35.48], [2.28, 10.39, 33.91], [0.78, 14.12, 33.91], [4.63, 12.26, 33.17], [4.63, 8.53, 33.17], [0.78, 10.39, 32.44], [2.28, 6.67, 32.44], [5.4, 14.18, 30.83], [3.84, 10.39, 31.02], [1.53, 8.51, 30.19], [1.52, 12.27, 30.21], [3.9, 6.67, 29.33], [5.37, 10.37, 29.55], [2.37, 10.43, 28.1], [0.83, 13.98, 27.71], [4.68, 12.15, 27.41], [4.69, 8.74, 27.24], [0.77, 10.45, 26.8], [2.31, 7.32, 26.45]], "relaxed_positions_A": [[3.1, 4.84, 7.51], [3.1, 3.09, 7.31], [1.55, 2.5, 8.08], [1.55, 0.6, 8.14], [1.55, 4.95, 9.99], [1.55, 3.06, 9.95], [6.2, 2.49, 10.83], [6.2, 0.59, 10.84], [3.1, 4.96, 12.63], [3.1, 3.07, 12.63], [1.55, 2.48, 13.53], [1.55, 0.58, 13.53], [1.55, 4.96, 15.32], [1.55, 3.07, 15.32], [0.0, 2.48, 16.21], [0.0, 0.58, 16.21], [3.1, 4.96, 18.0], [3.1, 3.07, 18.0], [1.55, 2.48, 18.9], [1.55, 0.58, 18.9], [1.55, 4.99, 20.7], [1.54, 3.08, 20.68], [0.0, 2.46, 21.52], [6.19, 0.57, 21.58], [3.07, 4.97, 23.4], [3.07, 3.09, 23.38], [1.48, 2.44, 24.19], [1.55, 0.67, 24.13], [3.1, 9.81, 7.51], [3.1, 8.06, 7.31], [1.55, 7.48, 8.08], [1.55, 5.58, 8.14], [1.55, 9.92, 9.99], [1.55, 8.04, 9.95], [6.2, 7.46, 10.83], [6.2, 5.56, 10.84], [3.1, 9.94, 12.63], [3.1, 8.04, 12.63], [1.55, 7.45, 13.53], [1.55, 5.55, 13.53], [1.55, 9.94, 15.32], [1.55, 8.04, 15.32], [0.0, 7.45, 16.21], [0.0, 5.55, 16.21], [3.1, 9.94, 18.0], [3.1, 8.04, 18.0], [1.55, 7.45, 18.9], [1.55, 5.55, 18.9], [1.56, 9.96, 20.72], [1.56, 8.05, 20.69], [0.03, 7.46, 21.57], [6.18, 5.57, 21.57], [3.12, 9.96, 23.47], [3.11, 8.04, 23.4], [1.59, 7.3, 24.24], [1.53, 5.52, 24.12], [3.1, 14.78, 7.51], [3.1, 13.03, 7.31], [1.55, 12.45, 8.08], [1.55, 10.55, 8.14], [1.55, 14.89, 9.99], [1.55, 13.01, 9.95], [6.2, 12.43, 10.83], [6.2, 10.53, 10.84], [3.1, 14.91, 12.63], [3.1, 13.01, 12.63], [1.55, 12.42, 13.53], [1.55, 10.52, 13.53], [1.55, 14.91, 15.32], [1.55, 13.01, 15.32], [0.0, 12.42, 16.21], [0.0, 10.52, 16.21], [3.1, 14.91, 18.0], [3.1, 13.01, 18.0], [1.55, 12.42, 18.9], [1.55, 10.52, 18.9], [1.55, 14.91, 20.71], [1.56, 13.01, 20.7], [0.03, 12.41, 21.59], [6.2, 10.52, 21.62], [3.08, 0.03, 23.44], [3.13, 13.05, 23.38], [1.6, 12.39, 24.27], [1.6, 10.6, 24.15], [6.2, 4.84, 7.51], [6.2, 3.09, 7.31], [4.65, 2.5, 8.08], [4.65, 0.6, 8.14], [4.65, 4.95, 9.99], [4.65, 3.06, 9.95], [3.1, 2.49, 10.83], [3.1, 0.59, 10.84], [6.2, 4.96, 12.63], [6.2, 3.07, 12.63], [4.65, 2.48, 13.53], [4.65, 0.58, 13.53], [4.65, 4.96, 15.32], [4.65, 3.07, 15.32], [3.1, 2.48, 16.21], [3.1, 0.58, 16.21], [6.2, 4.96, 18.0], [6.2, 3.07, 18.0], [4.65, 2.48, 18.9], [4.65, 0.58, 18.9], [4.65, 4.97, 20.68], [4.64, 3.07, 20.69], [3.07, 2.46, 21.55], [3.12, 0.58, 21.58], [6.2, 4.97, 23.39], [6.17, 3.09, 23.3], [4.63, 2.36, 23.88], [4.65, 0.63, 24.33], [6.2, 9.81, 7.51], [6.2, 8.06, 7.31], [4.65, 7.48, 8.08], [4.65, 5.58, 8.14], [4.65, 9.92, 9.99], [4.65, 8.04, 9.95], [3.1, 7.46, 10.83], [3.1, 5.56, 10.84], [6.2, 9.94, 12.63], [6.2, 8.04, 12.63], [4.65, 7.45, 13.53], [4.65, 5.55, 13.53], [4.65, 9.94, 15.32], [4.65, 8.04, 15.32], [3.1, 7.45, 16.21], [3.1, 5.55, 16.21], [6.2, 9.94, 18.0], [6.2, 8.04, 18.0], [4.65, 7.45, 18.9], [4.65, 5.55, 18.9], [4.67, 9.95, 20.7], [4.67, 8.04, 20.71], [3.1, 7.45, 21.56], [3.12, 5.56, 21.57], [0.05, 9.96, 23.5], [0.04, 8.05, 23.44], [4.67, 7.29, 23.94], [4.64, 5.53, 24.31], [6.2, 14.78, 7.51], [6.2, 13.03, 7.31], [4.65, 12.45, 8.08], [4.65, 10.55, 8.14], [4.65, 14.89, 9.99], [4.65, 13.01, 9.95], [3.1, 12.43, 10.83], [3.1, 10.53, 10.84], [6.2, 14.91, 12.63], [6.2, 13.01, 12.63], [4.65, 12.42, 13.53], [4.65, 10.52, 13.53], [4.65, 14.91, 15.32], [4.65, 13.01, 15.32], [3.1, 12.42, 16.21], [3.1, 10.52, 16.21], [6.2, 14.91, 18.0], [6.2, 13.01, 18.0], [4.65, 12.42, 18.9], [4.65, 10.52, 18.9], [4.65, 14.9, 20.69], [4.67, 13.0, 20.71], [3.1, 12.41, 21.57], [3.13, 10.52, 21.6], [0.02, 0.03, 23.45], [0.03, 13.05, 23.43], [4.68, 12.28, 23.95], [4.67, 10.54, 24.36], [5.45, 6.66, 43.13], [3.66, 2.93, 43.13], [1.46, 1.06, 42.25], [1.45, 4.79, 42.25], [3.88, 14.12, 41.72], [5.23, 2.93, 41.72], [2.16, 2.93, 40.03], [0.75, 6.66, 40.03], [4.55, 4.79, 39.34], [4.56, 1.06, 39.34], [0.67, 2.93, 38.54], [2.24, 14.12, 38.54], [5.3, 6.66, 37.0], [3.8, 2.93, 37.0], [1.45, 1.06, 36.26], [1.45, 4.79, 36.26], [3.8, 14.12, 35.53], [5.3, 2.93, 35.53], [2.2, 2.93, 33.95], [0.7, 6.66, 33.95], [4.55, 4.79, 33.22], [4.55, 1.06, 33.22], [0.7, 2.93, 32.48], [2.2, 14.12, 32.48], [5.31, 6.61, 30.89], [3.84, 2.93, 30.83], [1.46, 1.09, 30.09], [1.46, 4.78, 30.08], [3.8, 14.17, 29.43], [5.26, 2.93, 29.25], [2.32, 2.91, 27.64], [0.66, 6.75, 27.76], [4.47, 4.97, 26.84], [4.59, 0.87, 26.91], [0.68, 3.04, 26.33], [2.26, 13.55, 26.32], [5.45, 14.12, 43.13], [3.66, 10.39, 43.13], [1.46, 8.52, 42.25], [1.45, 12.25, 42.25], [3.88, 6.66, 41.72], [5.23, 10.39, 41.72], [2.16, 10.39, 40.03], [0.75, 14.12, 40.03], [4.55, 12.25, 39.34], [4.56, 8.52, 39.34], [0.67, 10.39, 38.54], [2.24, 6.66, 38.54], [5.3, 14.11, 37.0], [3.8, 10.39, 37.0], [1.45, 8.52, 36.26], [1.45, 12.25, 36.26], [3.8, 6.66, 35.53], [5.3, 10.39, 35.53], [2.2, 10.39, 33.95], [0.7, 14.11, 33.95], [4.55, 12.25, 33.22], [4.55, 8.52, 33.22], [0.7, 10.39, 32.48], [2.2, 6.66, 32.48], [5.33, 14.17, 30.88], [3.76, 10.38, 31.1], [1.45, 8.51, 30.21], [1.45, 12.26, 30.24], [3.83, 6.64, 29.39], [5.27, 10.38, 29.61], [2.3, 10.41, 28.13], [0.77, 13.99, 27.74], [4.59, 12.14, 27.46], [4.61, 8.7, 27.36], [0.63, 10.44, 26.91], [2.24, 7.32, 26.5]], "largest_force_eV_per_A": 0.052}, "run_times": ["structure search with the learned potential PET-MAD and D3 (240 atoms): 528 s on 16 vCPUs (AMD EPYC).", "r²SCAN+rVV10 potentials and edges of a bulk crystal in our DFT code, 2 runs (4 to 6 atoms): 4 to 5 s each on 16 vCPUs (AMD EPYC).", "HSE06 band edges of a bulk crystal in our DFT code, 2 runs (4 to 6 atoms): 8 to 10 s each on 16 vCPUs (AMD EPYC, Intel Xeon).", "r²SCAN+rVV10 relaxation of a slab in our DFT code, 3 runs (72 to 240 atoms): 129 to 2,093 s each on 16 vCPUs (Intel Xeon).", "r²SCAN+rVV10 single point of a slab in our DFT code, 3 runs (72 to 240 atoms): 66 to 332 s each on 16 vCPUs (Intel Xeon)."]}